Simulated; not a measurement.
{"subject": "Segregation of Sc to the (10-11)[1-210] symmetric tilt boundary of Ru (hcp)", "series": ["Guests at the (10-11)[1-210] symmetric tilt boundary of Ru (hcp), in which the guest changes", "Sc at the grain boundaries of Ru (hcp), in which the boundary changes", "Sc at the (10-11)[1-210] symmetric tilt boundary of hcp metals, in which the host changes"], "method": "Plane-wave PAW r²SCAN, at a cutoff of 450 eV, with no spin–orbit coupling, zero-point energy or entropy. The periodic cell has 140 sites and one guest for every 0.66 nm² of the boundary, 8.3 Å from its images. Its size is fixed, and its second boundary, whose atoms are held, is 14.4 Å away. The learned potential PET-MAD proposed forms at the boundary from 19 starts. r²SCAN relaxed 4 of those forms, mostly the likeliest to be lowest. The perfect crystal, in a cell of 96 sites, was searched likewise. The starts had the guest both on sites and in holes, and an atom that it replaces goes to the perfect crystal. A guest beside a vacancy wasn't tried, and a large one may lie lower there. Relaxations ran to 0.015 eV/Å, looser than the program's default, on 6 k-points with a Gaussian smearing of 0.25 eV. Each energy is a single point on 29 k-points, at a smearing of 0.15 eV, with a search for lower electronic states, extrapolated to no smearing. In those the program solves a few k-points and interpolates to the rest, which isn't its default, and the search's trials take a coarser mesh. The other cells' meshes are about as dense. The other methods are such single points on r²SCAN's lowest structures, scaled to their own volume of Ru: PBEsol (360 eV, lengths × 0.9954) and RPBE (360 eV, lengths × 1.0116). Neighbours are an element's atoms up to 1.25 times as far as its nearest. A segregation energy is a form's energy less that of the guest's lowest form in the perfect crystal, so a negative one means that the boundary binds it. Whether the guest would dissolve or precipitate isn't tested.", "known_errors": "In our tests on 14 cases in metals, twice the area moved the lowest segregation energy by 0.04 eV on average (6% of the mean size, and at most 0.20 eV), and the change in the work of separation by 0.05 eV on average (5% of the mean size, and at most 0.39 eV). Harder searches on other potentials found a form over 0.05 eV lower, in the bulk or at the boundary, in none of 40 random cases, and on the faces in 1 of 40.", "lab_check": "This sort missed its lab check, of segregation energies in metals. Differences between guests' enthalpies in one metal were off by 0.43 eV, or 139% of their measured size. The median of three of our higher-energy boundaries stood for a polycrystal. Ours is the lowest site's energy at 0 K, while a measurement is made hot, and averages over many sites.", "clean_boundary": {"method": "r²SCAN", "crystal": "hcp", "disorientation_deg": 57.59, "energy_J_m2": 0.591, "excess_volume_A": 0.06, "work_of_separation_J_m2": 5.73, "roomiest_hole_radius_A": 1.89, "roomiest_hole_radius_in_the_bulk_A": 1.89, "repeat_in_coincidence_cells": 1, "found_by": "A search of 1,969 trials on interatomic potentials, ranked by the learned PET-MAD, varied the grains' slide, the boundary's number of atoms and its repeat, at the crystal's composition. r²SCAN relaxed the lowest candidates, and this is the lowest of those that ended soundly, or the simplest that ties with it."}, "in_the_perfect_crystal": [{"form": "in place of Ru", "r²SCAN": {"site_without_the_guest": {"neighbours": "12 Ru at a mean 2.67 Å", "Voronoi_volume_A3": 13.5}, "guest_to_neighbours_A": {"Ru": [2.7, 2.7, 2.7, 2.7, 2.7, 2.7, 2.75, 2.75, 2.75, 2.75, 2.76, 2.76]}, "guest_Voronoi_volume_A3": 14.4, "largest_move_of_the_host_A": 0.06, "guest_Bader_charge_e": 1.5}}], "at_the_boundary": [{"form": "in place of Ru, on the plane (the roomiest site)", "such_places_per_nm2": 7.6, "r²SCAN": {"site_without_the_guest": {"neighbours": "13 Ru at a mean 2.75 Å", "Voronoi_volume_A3": 14.1}, "guest_to_neighbours_A": {"Ru": [2.66, 2.66, 2.66, 2.76, 2.76, 2.8, 2.8, 2.8, 2.8, 2.92, 2.92, 2.92, 2.92]}, "guest_Voronoi_volume_A3": 15.0, "largest_move_of_the_host_A": 0.08, "guest_Bader_charge_e": 1.52, "segregation_energy_eV": -0.47}}, {"form": "in place of Ru, 2.3 Å from the plane", "such_places_per_nm2": 15.21, "r²SCAN": {"site_without_the_guest": {"neighbours": "12 Ru at a mean 2.69 Å", "Voronoi_volume_A3": 13.7}, "guest_to_neighbours_A": {"Ru": [2.54, 2.65, 2.71, 2.71, 2.75, 2.75, 2.78, 2.78, 2.79, 2.79, 2.9, 2.9]}, "guest_Voronoi_volume_A3": 14.7, "largest_move_of_the_host_A": 0.1, "guest_Bader_charge_e": 1.5, "segregation_energy_eV": -0.25}}, {"form": "in place of Ru, 1.9 Å from the plane", "such_places_per_nm2": 15.21, "r²SCAN": {"site_without_the_guest": {"neighbours": "12 Ru at a mean 2.68 Å", "Voronoi_volume_A3": 13.6}, "guest_to_neighbours_A": {"Ru": [2.62, 2.68, 2.68, 2.72, 2.72, 2.74, 2.76, 2.76, 2.79, 2.79, 2.79, 2.79]}, "guest_Voronoi_volume_A3": 14.5, "largest_move_of_the_host_A": 0.12, "guest_Bader_charge_e": 1.49, "segregation_energy_eV": -0.1}}, {"form": "in place of Ru, on the plane (the tightest site)", "such_places_per_nm2": 7.6, "r²SCAN": {"site_without_the_guest": {"neighbours": "11 Ru at a mean 2.61 Å", "Voronoi_volume_A3": 13.0}, "guest_to_neighbours_A": {"Ru": [2.59, 2.59, 2.67, 2.67, 2.68, 2.68, 2.68, 2.68, 2.68, 2.74, 2.74]}, "guest_Voronoi_volume_A3": 13.9, "largest_move_of_the_host_A": 0.09, "guest_Bader_charge_e": 1.45, "segregation_energy_eV": 0.11}}], "lowest_form": {"segregation_energy_eV": {"r²SCAN": -0.47, "PBEsol": -0.49, "RPBE": -0.46}, "agreement": "The methods agree on the sign. In r²SCAN, PBEsol and RPBE the boundary binds the guest. They span 0.03 eV, or 6% of the largest."}, "cohesion": {"method": "The cell is parted at the weakest cut that was found for the clean boundary (others may be as weak) by 13 Å of vacuum, with a dipole correction, and relaxed. The change in the work of separation is the guest's energy on the faces less that in its lowest form at the boundary (Rice and Wang's measure), so a positive one strengthens it and a negative one embrittles it. This is ideal brittle parting, with no plasticity, and it matters only as far as the guest gathers there. r²SCAN relaxed 3 of the potential's forms on the faces.", "lab_check": "This sort passed its lab check, of the sign of a guest's effect on cohesion in metals. Most of those measurements are loose, and the size of the change is unchecked.", "with_the_guest_in_its_lowest_form_on_or_just_under_either_face": {"form": "in place of Ru, 0.5 Å beyond the outermost plane of a face", "r²SCAN": {"site_without_the_guest": {"neighbours": "8 Ru at a mean 2.63 Å"}, "guest_off_that_site_A": 0.55, "guest_to_neighbours_A": {"Ru": [2.66, 2.8, 2.8, 2.89, 2.89, 2.94, 2.94, 3.06]}, "largest_move_of_the_host_A": 0.11, "guest_Bader_charge_e": 1.52, "change_in_work_function_eV": -0.46, "segregation_energy_eV": -1.72}, "change_in_work_of_separation_eV_per_guest": {"r²SCAN": -1.25, "PBEsol": -1.37, "RPBE": -1.11}, "at_this_coverage": {"r²SCAN": {"J_m2": -0.3, "percent_of_the_clean_work": -5.3}}, "agreement": "The methods agree on the sign. In r²SCAN, PBEsol and RPBE it lowers the work of separation of the boundary. They span 0.26 eV, or 19% of the largest."}, "with_the_guest_left_where_that_cut_finds_it": {"form": "in place of Ru, 0.3 Å beyond the outermost plane of a face", "r²SCAN": {"site_without_the_guest": {"neighbours": "9 Ru at a mean 2.65 Å"}, "guest_off_that_site_A": 0.66, "guest_to_neighbours_A": {"Ru": [2.58, 2.79, 2.79, 2.81, 2.81, 2.92, 2.93, 3.22, 3.22]}, "largest_move_of_the_host_A": 0.14, "guest_Bader_charge_e": 1.52, "change_in_work_function_eV": -0.32, "segregation_energy_eV": -1.37}, "change_in_work_of_separation_eV_per_guest": {"r²SCAN": -0.9, "PBEsol": -0.99, "RPBE": -0.8}, "at_this_coverage": {"r²SCAN": {"J_m2": -0.22, "percent_of_the_clean_work": -3.8}}, "agreement": "The methods agree on the sign. In r²SCAN, PBEsol and RPBE it lowers the work of this parting, which isn't the easiest. They span 0.19 eV, or 19% of the largest."}}, "structure": {"about": "The lowest form at the boundary, relaxed in r²SCAN, in Å, from the guest outwards. The boundary is normal to z.", "cell": [[6.76, -4.863, 0.0], [6.76, 4.863, 0.0], [0.0, 0.0, 28.861]], "atoms": "Sc 0.00 0.00 0.00; Ru 1.36 -2.29 0.00; Ru -1.36 -2.29 0.00; Ru 0.00 2.66 0.00; Ru -2.76 -0.03 0.00; Ru 2.76 -0.03 0.00; Ru 1.37 1.47 1.95; Ru 1.37 1.47 -1.95; Ru -1.37 1.47 -1.95; Ru -1.37 1.47 1.95; Ru 1.36 -1.17 -2.30; Ru -1.36 -1.17 -2.30; Ru -1.36 -1.17 2.31; Ru 1.36 -1.17 2.31; Ru 2.68 2.57 0.00; Ru -2.68 2.57 0.00; Ru 0.00 -3.43 1.89; Ru 0.00 -3.43 -1.89; Ru 0.00 0.33 -3.98; Ru 0.00 0.33 3.98; Ru 0.00 3.70 -2.29; Ru 0.00 3.70 2.29; Ru 4.05 1.42 1.89; Ru 4.05 1.42 -1.89; Ru -4.05 1.42 -1.89; Ru -4.05 1.42 1.90; Ru -4.05 -1.15 -2.27; Ru -4.05 -1.15 2.27; Ru 4.05 -1.15 2.27; Ru 4.05 -1.15 -2.27; Ru 2.70 0.33 -3.99; Ru -2.70 0.33 -3.99; Ru -2.70 0.33 3.99; Ru 2.70 0.33 3.99; Ru 0.00 -2.29 -4.30; Ru 0.00 -2.29 4.30; Ru -1.35 2.59 -4.33; Ru -1.35 2.59 4.33; Ru 1.35 2.59 -4.33; Ru 1.35 2.59 4.33; Ru -5.40 -0.02 0.00; Ru 5.40 -0.02 0.00; Ru -2.71 -2.28 -4.31; Ru -2.71 -2.28 4.31; Ru 2.71 -2.28 -4.31; Ru 2.71 -2.28 4.31; Ru 1.35 -0.79 -6.03; Ru -1.35 -0.79 -6.03; Ru 1.35 -0.79 6.03; Ru -1.35 -0.79 6.03; Ru 0.00 1.45 -6.37; Ru 0.00 1.45 6.37; Ru 5.40 0.33 -3.99; Ru 5.40 0.33 3.99; Ru -5.40 0.33 -3.99; Ru -5.40 0.33 3.99; Ru -2.70 1.45 -6.38; Ru -2.70 1.45 6.38; Ru 2.71 1.46 -6.38; Ru 2.71 1.45 6.38; Ru 0.00 4.07 6.03; Ru 0.00 4.07 -6.03; Ru -4.06 -0.79 -6.03; Ru 4.06 -0.79 6.03; Ru 4.06 -0.79 -6.03; Ru -4.06 -0.79 6.03; Ru -1.35 -3.41 -6.38; Ru 1.35 -3.41 -6.38; Ru -1.35 -3.41 6.38; Ru 1.35 -3.41 6.38; Ru 0.00 -1.92 -8.08; Ru 0.00 -1.92 8.08; Ru -1.35 0.32 -8.42; Ru 1.35 0.32 -8.42; Ru -1.35 0.33 8.42; Ru 1.35 0.33 8.43; Ru 1.35 2.95 -8.08; Ru -1.35 2.95 -8.08; Ru 1.35 2.95 8.08; Ru -1.35 2.95 8.08; Ru -2.70 -1.92 -8.08; Ru -2.70 -1.92 8.08; Ru 2.70 -1.92 -8.08; Ru 2.70 -1.92 8.08; Ru -4.06 0.33 -8.42; Ru -4.06 0.33 8.42; Ru 4.06 0.33 -8.42; Ru 4.06 0.33 8.42; Ru 0.00 -4.54 -8.42; Ru 0.00 -4.54 8.42; Ru 0.00 1.81 -10.14; Ru 0.00 1.81 10.14; Ru 0.00 -0.80 -10.46; Ru 0.00 -0.80 10.46; Ru -2.70 1.81 -10.14; Ru 2.71 1.81 -10.14; Ru -2.70 1.81 10.14; Ru 2.71 1.81 10.14; Ru 1.35 -3.05 -10.14; Ru -1.35 -3.05 -10.14; Ru -1.35 -3.05 10.14; Ru 1.35 -3.05 10.14; Ru -2.70 -0.80 -10.46; Ru 2.71 -0.80 -10.46; Ru -2.70 -0.80 10.46; Ru 2.71 -0.80 10.46; Ru -5.41 -0.80 -10.46; Ru -5.41 -0.80 10.46; Ru 5.41 -0.80 -10.46; Ru 5.41 -0.80 10.46; Ru 1.35 0.69 -12.16; Ru -1.35 0.69 -12.16; Ru 1.35 0.69 12.16; Ru -1.35 0.69 12.16; Ru -1.35 -1.89 -12.55; Ru 1.35 -1.89 -12.55; Ru -1.35 -1.89 12.55; Ru 1.35 -1.89 12.55; Ru -4.06 0.69 -12.16; Ru 4.06 0.69 -12.16; Ru -4.06 0.69 12.16; Ru 4.06 0.69 12.16; Ru 0.00 -4.18 -12.16; Ru 0.00 -4.18 12.16; Ru 0.00 2.97 -12.55; Ru 0.00 2.97 12.55; Ru -4.05 -1.89 -12.55; Ru -4.05 -1.89 12.55; Ru 4.06 -1.89 -12.55; Ru 4.06 -1.89 12.55; Ru 0.00 -0.46 -14.43; Ru -1.35 1.78 -14.43; Ru 1.35 1.78 -14.43; Ru -2.70 -0.46 -14.43; Ru 2.71 -0.46 -14.43; Ru 0.00 -3.09 -14.43; Ru -4.05 1.78 -14.43; Ru 4.06 1.78 -14.43; Ru -5.41 -0.46 -14.43; Ru 5.41 -0.46 -14.43"}, "run_times": ["relaxations with the learned potential PET-MAD, which propose the guest's sites, 3 runs (96 to 140 atoms): 161 to 188 s each on 16 vCPUs (AMD EPYC).", "r²SCAN relaxation, 10 runs (96 to 140 atoms): 79 to 669 s each on 8 vCPUs (AMD EPYC, Intel Xeon).", "r²SCAN single point, with a search for lower electronic states, in the DFT code, 2 runs (96 atoms): 659 to 852 s each on 8 vCPUs (AMD EPYC).", "PBEsol stresses of the perfect crystal, for its lattice, in the DFT code (2 atoms): 13 s on 16 vCPUs (AMD EPYC).", "PBEsol single point, with a search for lower electronic states, in the DFT code, 2 runs (96 atoms): 295 to 557 s each on 8 vCPUs (AMD EPYC).", "RPBE stresses of the perfect crystal, for its lattice, in the DFT code (2 atoms): 13 s on 16 vCPUs (AMD EPYC).", "RPBE single point, with a search for lower electronic states, in the DFT code, 2 runs (96 atoms): 255 to 574 s each on 8 vCPUs (AMD EPYC).", "r²SCAN single point, with a search for lower electronic states, in the DFT code (140 atoms): 46 s on one H100.", "r²SCAN single point, with a search for lower electronic states, in the DFT code, 7 runs (140 atoms): 46 to 82 s each on one H200.", "PBEsol single point, with a search for lower electronic states, in the DFT code, 5 runs (140 atoms): 20 to 44 s each on one H200.", "RPBE single point, with a search for lower electronic states, in the DFT code, 5 runs (140 atoms): 31 to 41 s each on one H200.", "r²SCAN relaxation (140 atoms): 17 s on one H100.", "r²SCAN relaxation, 4 runs (140 to 141 atoms): 15 to 18 s each on one H200."]}